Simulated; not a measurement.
{"formula": "Y3Ir2Cu2Si4", "space_group": "Immm", "property": "orbital make-up of the electronic states", "method": {"name": "r²SCAN, with Löwdin's projections of the states", "program": "our DFT code", "known_error": "In our tests on 61 crystals, our DFT code and VASP agreed within 0.05 eV on a centre and 1 point on a share nine times in ten, but another choice of orbitals often changes a share by 10 to 60% of itself, and typically moves a centre by 0.1 eV, or by 0.3 for an early metal's d and 0.7 for a metal's p."}, "notes": ["Our DFT code projects the states on free atoms' orbitals, made orthogonal by Löwdin's method, and our own script averages over energy, so counts and shares are approximate.", "A shell's centre is the mean energy of the middle 80% of its filled states, over all its element's atoms, and its marks are the means around their 10% and 90% points. Its count includes its share of the bonds, so a formally empty shell has one too.", "Energies are from the Fermi level, and states are counted down to −12 eV, or −17 for Y 4d and Si 3p. A shell may have gaps between its marks, so its centre is a mean and needn't be a level. Weight in a distant band can pull a mark far out, and the centre too.", "Densities of states are of both spins, and are converged to about 5%, except beside narrow peaks and in dips. Those at the Fermi level are averaged over about 0.1 eV, so beside a steep edge they take in its tail.", "The rest of the states lies in shells that aren't named, such as most elements' outer s, or in no orbital, as between the atoms. Most metals' empty p shells aren't projected on, so their neighbours' counts and shares take in part of that weight.", "The d shell of Y is wide enough to take in part of the neighbours' states, so its weight in the filled states and at the Fermi level can be too high.", "These states are calculated without spin–orbit coupling, which would split Ir 5d."], "values": {"filled_shells": {"Y 4d": {"electrons_per_atom": 2.1, "centre_eV": -2.59, "lower_mark_eV": -7.5, "upper_mark_eV": -0.3}, "Ir 5d": {"electrons_per_atom": 8.1, "centre_eV": -3.67, "lower_mark_eV": -6.4, "upper_mark_eV": -1.6}, "Cu 3d": {"electrons_per_atom": 9.7, "centre_eV": -3.73, "lower_mark_eV": -4.5, "upper_mark_eV": -2.8}, "Si 3p": {"electrons_per_atom": 3.1, "centre_eV": -3.53, "lower_mark_eV": -6.4, "upper_mark_eV": -0.9}}, "states_at_the_fermi_level_per_eV_per_atom": 0.48, "mean_states_per_eV_per_atom_in_ranges_from_the_fermi_level": {"−1.5 to 0 eV": 0.47, "−0.3 to 0 eV": 0.42, "0 to 0.3 eV": 0.51, "0 to 1.5 eV": 0.34}, "shares_at_the_fermi_level_percent": {"Y 4d": 52, "Si 3p": 18, "Ir 5d": 10, "Cu 3d": 4, "the rest": 16}, "states_at_the_fermi_level_per_eV_per_atom_of_its_element": {"Y 4d": 0.91, "Ir 5d": 0.26, "Cu 3d": 0.099, "Si 3p": 0.24}}, "structure": {"cell": {"a": 4.038, "b": 4.058, "c": 23.638}, "sites": [["Y", "2a", 0, 0, 0], ["Y", "4j", 0.5, 0, 0.3539], ["Ir", "4i", 0, 0, 0.2498], ["Cu", "4j", 0.5, 0, 0.0964], ["Si", "4i", 0, 0, 0.4498], ["Si", "4j", 0.5, 0, 0.1949]], "relaxed_in": "r²SCAN", "starting_structure": "a guess, made by putting other elements into another crystal's structure, and relaxing or resizing it with learned potentials"}, "ground_state": {"method": "r²SCAN", "program": "our DFT code", "energy_above_hull_meV_per_atom": 0, "magnetic_order": "none"}, "notes_on_the_results": {"notes": ["Within 1.5 eV of the Fermi level the density of states, per eV and atom and averaged over about 0.1 eV, is highest (0.61) at −1.35 eV. Within 1.5 eV of the Fermi level it is lowest (0.25) at +1.05 eV."]}, "run_times": {"this_property": ["Our DFT code, r²SCAN single point with density of states (11 atoms, 9×9×9 k-mesh, 17×17×17 k-mesh for the density of states): 55 s on 16 vCPUs (AMD EPYC)."]}}